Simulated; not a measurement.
{"formula": "HfSn(BO3)2", "space_group": "R-3", "property": "orbital make-up of the electronic states", "method": {"name": "r²SCAN, with Löwdin's projections of the states", "program": "our DFT code", "known_error": "In our tests on 61 crystals, our DFT code and VASP agreed within 0.05 eV on a centre and 1 point on a share nine times in ten, but another choice of orbitals often changes a share by 10 to 60% of itself, and typically moves a centre by 0.1 eV, or by 0.3 for an early metal's d and 0.7 for a metal's p."}, "notes": ["Our DFT code projects the states on free atoms' orbitals, made orthogonal by Löwdin's method, and our own script averages over energy, so counts and shares are approximate.", "A shell's centre is the mean energy of the middle 80% of its filled states, over all its element's atoms, and its marks are the means around their 10% and 90% points. Its count includes its share of the bonds, so a formally empty shell has one too.", "What a shell has below the lowest energy that is counted, as in the 2s bands of N, O and F, is left out, so its count can be short.", "Energies are from the valence-band top, and states are counted down to −12 eV, or −17 for Sn 5s. A shell may have gaps between its marks, so its centre is a mean and needn't be a level. Weight in a distant band can pull a mark far out, and the centre too.", "The shares of the highest filled and the lowest empty state are means over any states that are degenerate with them. Those within 0.3 eV can differ, since a flatter band nearby can outweigh that state.", "The rest of the states lies in shells that aren't named, such as most elements' outer s, or in no orbital, as between the atoms. Most metals' empty p shells aren't projected on, so their neighbours' counts and shares take in part of that weight.", "These states are calculated without spin–orbit coupling, which would split Hf 5d and Sn 5p.", "The remaining notes are on the crystal's structure and ground state.", "The gap in r²SCAN is typically 20 to 30% too narrow, by our tests."], "values": {"filled_shells": {"Hf 5d": {"electrons_per_atom": 1.7, "centre_eV": -4.78, "lower_mark_eV": -7.3, "upper_mark_eV": -2.1}, "Sn 5s": {"electrons_per_atom": 1.9, "centre_eV": -3.67, "lower_mark_eV": -7.2, "upper_mark_eV": -0.2}, "Sn 5p": {"electrons_per_atom": 0.8, "centre_eV": -4.03, "lower_mark_eV": -6.3, "upper_mark_eV": -2.2}, "B 2p": {"electrons_per_atom": 1.0, "centre_eV": -5.54, "lower_mark_eV": -6.8, "upper_mark_eV": -3.6}, "O 2p": {"electrons_per_atom": 4.9, "centre_eV": -3.86, "lower_mark_eV": -6.9, "upper_mark_eV": -1.6}}, "shares_within_0.3_eV_of_the_valence_band_top_percent": {"O 2p": 59, "Sn 5s": 34, "Hf 5d": 2, "B 2p": 1, "the rest": 5}, "shares_within_0.3_eV_of_the_conduction_band_bottom_percent": {"Sn 5p": 59, "Hf 5d": 23, "O 2p": 5, "B 2p": 3, "the rest": 9}, "shares_of_the_highest_filled_state_percent": {"O 2p": 62, "Sn 5s": 33, "B 2p": 1, "the rest": 3}, "shares_of_the_lowest_empty_state_percent": {"Sn 5p": 62, "Hf 5d": 23, "O 2p": 4, "B 2p": 2, "the rest": 10}}, "structure": {"cell": {"a": 5.029, "c": 16.495}, "sites": [["Hf", "3a", 0, 0, 0], ["Sn", "3b", 0, 0, 0.5], ["B", "6c", 0, 0, 0.2599], ["O", "18f", 0.0368, 0.4246, 0.4076]], "relaxed_in": "r²SCAN", "starting_structure": "a guess, made by putting other elements into a structure that a learned potential had relaxed, and scaling its cell"}, "ground_state": {"method": "r²SCAN", "program": "our DFT code", "energy_above_hull_meV_per_atom": 68, "magnetic_order": "none"}, "run_times": {"this_property": ["Our DFT code, r²SCAN single point with density of states (10 atoms, 6×6×6 k-mesh, 13×13×13 k-mesh for the density of states): 15 s on 16 vCPUs (AMD EPYC)."]}}